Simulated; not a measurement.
{"formula": "Gd5Sn3O", "space_group": "P6_3/mcm", "property": "Bader charges", "method": {"name": "r²SCAN, with Bader's analysis of the density", "program": "our DFT code", "known_error": "In our tests on over 100 crystals, our DFT code's and VASP's mean charges of an element differed by 0.01 e in the median, and by about 0.3 e at most, in perchlorates, where our DFT code's match a calculation with all the electrons."}, "notes": ["Sites are numbered by element in the order of the structure's list, and are given only where an element's atoms differ by 0.05 e or more.", "A range is over the atoms of one site, which the magnetic order or its distortion makes unlike.", "A Bader charge is not an oxidation state: in a salt it's usually smaller, and in an alloy it also counts how the atoms share the space.", "Our own script averages the atoms' charges, and gives any maximum of the density on a bond between two like atoms of a non-metal or metalloid to those atoms.", "Electrons between the atoms, as in an electride, count as an atom's unless the density has a maximum there.", "The values leave out spin–orbit coupling.", "The remaining notes are on the crystal's structure and ground state.", "r²SCAN can choose the wrong magnetic order in a metal."], "caution": "The crystal's structure or ground state is in some doubt; see the notes after the results.", "values": {"mean_charges_e": {"Gd": 1.41, "Sn": -1.87, "O": -1.46}, "charges_of_unlike_sites_e": {"Gd1": 1.24, "Gd2": 1.53, "Sn": {"from": -1.89, "to": -1.84}}, "mean_basin_volumes_Å3": {"Gd": 19.6, "Sn": 37.9, "O": 14.3}}, "structure": {"cell": {"a": 9.02, "c": 6.412}, "sites": [["Gd", "4d", "1/3", "2/3", 0], ["Gd", "6g", 0.2238, 0, 0.25], ["Sn", "6g", 0.6018, 0, 0.25], ["O", "2b", 0, 0, 0]], "relaxed_in": "r²SCAN", "starting_structure": "a guess, made by putting other elements into a known structure and scaling its cell"}, "ground_state": {"method": "r²SCAN", "program": "our DFT code", "energy_above_hull_meV_per_atom": 47, "magnetic_order": "antiferromagnetic", "kind_of_order_is_decided_in_this_method": false}, "notes_on_the_results": {"notes": ["The remaining notes are on the crystal's structure and ground state.", "The crystal lies 47 meV per atom above another structure of this formula, one built by analogy with a form of Ce₅Pb₃O, in space group I4/mcm.", "The magnetic order is undecided, since the lowest states are too close to rank with confidence.", "In its magnetic order, a distortion strains the crystal by up to 0.3% and shifts atoms by up to 0.03 Å, which is averaged out in the structure that is given."]}, "run_times": {"this_property": ["Our DFT code, r²SCAN single point with Bader charges (36 atoms, 144 k-points, spin-polarised): 13 min on 16 vCPUs (AMD EPYC)."]}}